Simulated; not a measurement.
{"reaction": "Ni(EtCp)2 + AlH3 → NiH(EtCp) + AlH2(EtCp)", "what": "Exchange of ligands in the gas: EtCp on Ni changes places with H on the Al of AlH3.", "abbreviations": {"EtCp": "ethylcyclopentadienyl, C7H9"}, "about": "One reaction of two uncharged molecules in the gas. The first is a precursor for atomic layer or chemical vapour deposition, a fragment of one or the product of its earlier exchanges, and the other a co-reactant, etchant, by-product or radical that it may meet. Such reactions run where doses overlap, and are only analogues of those on a surface. The reaction was listed by rule, so the same pair may react faster in another way, and its molecules may never have been made. Each is taken as a monomer, though some, such as BH3 and many of Al's, dimerise. Formulas show which atoms are joined, and no multiple bonds.", "method": {"program": "PySCF 2.15.1, in Gaussian basis sets with density fitting. Elements beyond Kr have scalar-relativistic core potentials, and lighter ones no relativity.", "search": "The learned potential OrbMol-v2 searched each molecule's shapes, conformers and spins. It sought the path from random guesses with the bonds half made, and by drawing the free molecules together, and followed each saddle down on both sides. Isomers of one complex are taken to interconvert freely.", "structures": "The lowest few forms of each molecule and the lowest path's saddles were relaxed in ωB97X-D3(BJ), in def2-TZVP with def2-SVP on C and H. So were that path's intermediates, and the reactants' complex and the deepest one where the potential binds them by over 34 kJ/mol, in one whole spin. That functional also gave the harmonic vibrations (by finite differences), the dipoles, the Mayer bond orders and the Hirshfeld charges, whose free atoms are spherical, spin-restricted Hartree–Fock ones.", "energies": "Single points on those structures in def2-TZVPD, with no counterpoise correction. ωB97M-V is the main method, and each molecule has the spin that is lowest in it. Open shells are unrestricted, and so is a singlet saddle, pair's complex or molecule with a partly filled d shell, where ωB97X-D3(BJ) finds that lower. Those states were tested for stability only in that functional, from which the others start. The d⁰ molecules of Cr, Ru and Os were tested too, unless a doubt says otherwise, but are taken as open shells only where all four functionals prefer that by 8 kJ/mol or more, since exact exchange favours it. Other singlet molecules are restricted and untested. r²SCAN has no exact exchange, and usually puts barriers too low. Spin–orbit coupling is left out, but for the levels of free O, OH and halogen atoms, which are from separate first-order PBE0 runs in our DFT code.", "thermal_terms": "Ideal gases at 1 bar, of rigid rotors with unscaled harmonic vibrations, each in one conformer. The entropy of modes under about 100 cm⁻¹ is damped by Grimme's formula. All the methods share these terms.", "rates": "Transition-state theory from the free reactants over each saddle, with Eckart's tunnelling. That is in series with their meeting, as hard spheres 5 Å across, and with the products' parting, by detailed balance with such a meeting (or for a single product, with its falling apart at kT/h). They're forward rates, in the limit of high pressure, with any complex in a steady state. An error of 10 kJ/mol changes one eightfold at 300 °C. The shared entropies' error can be tenfold too, and isn't in the spread."}, "known_errors": ["Against measurements on small molecules, ωB97M-V missed three of our five marks. Its reaction enthalpies are off by 7 kJ/mol on average (8%) in 27 cases with no transition metal, which passed, and by 20 (24%) in 14 with one, which missed. Its 16 rates of abstraction are off threefold on average, which passed. Its 12 other rates are off twentyfold, and their changes between like cases by 106%, which missed. The worst are its only two of transition metals: Ti(NMe2)4 with NH3 is ten million times too slow, for no known reason, and Fe(CO)4 with H2, which changes spin, 20,000 times too fast. Its 20 activation energies are off by 7 kJ/mol (42%), which missed. In that order CCSD(T), which lacks that Ti case, is off by 6%, 16%, elevenfold, eightfold and 21%. Four more cases have no calculated rate. Nearly all the rates are of silanes and germanes, and none is of Mo, W, Ru, Rh or Ir, nor of an exchange between centres, a silylation, an addition to an oxo or a transfer of O.", "In 47 random cases with a rate, most of them small, a separate search from other random starts gave one over ten times higher in 1 (2%), by 300,000 times, and over ten times lower in 2.", "DFT refines only the potential's lowest saddle for a stage, unless that fails. "], "molecules": {"Ni(EtCp)2": {"spin": "triplet", "other_spins_over_it_kJ_mol": {"singlet, as one determinant that mixes spins (⟨S²⟩ is 1.01 in ωB97M-V), so the pure spin's gap can be twice this": {"ωB97M-V": 42.8, "PW6B95-D3(BJ)": 38.4, "PBE0-D3(BJ)": 39.2, "r²SCAN-D4": 33.1}}, "reacting_bonds": ["Ni–C 2.18 Å, order 0.38; summed over that group's 5 donor atoms, 1.85"], "charges_e": ["Ni +0.22"], "dipole_D": 0.49, "symmetry_number": 1}, "AlH3": {"spin": "singlet", "reacting_bonds": ["Al–H 1.59 Å, order 0.95"], "charges_e": ["Al +0.49"], "dipole_D": 0.0, "symmetry_number": 6}, "NiH(EtCp)": {"spin": "triplet", "other_spins_over_it_kJ_mol": {"singlet, as one determinant that mixes spins (⟨S²⟩ is 0.80 in ωB97M-V), so the pure spin's gap can be twice this": {"ωB97M-V": 36.1, "PW6B95-D3(BJ)": 33.9, "PBE0-D3(BJ)": 35.5, "r²SCAN-D4": 26.2}}, "reacting_bonds": ["Ni–H 1.54 Å, order 0.95"], "charges_e": ["Ni +0.20"], "dipole_D": 1.8, "symmetry_number": 1}, "AlH2(EtCp)": {"spin": "singlet", "reacting_bonds": ["Al–C 2.22 Å, order 0.47; summed over that group's 5 donor atoms, 1.87"], "charges_e": ["Al +0.39"], "dipole_D": 2.02, "symmetry_number": 1}}, "reaction_enthalpy_at_298_K_kJ_mol": {"ωB97M-V": 78.8, "PW6B95-D3(BJ)": 76.0, "PBE0-D3(BJ)": 72.1, "r²SCAN-D4": 82.9, "range": "10.8 kJ/mol, 14% of their mean size", "signs": "agree"}, "of_which_zero_point_kJ_mol": 3.7, "reaction_entropy_at_298_K_J_mol_K": 48.5, "ωB97M-V_reaction_free_energy_at_1_bar_kJ_mol": {"100 °C": 60.2, "200 °C": 54.4, "300 °C": 48.6, "400 °C": 42.6}, "paths": [{"whole_spin": "triplet", "tries": 248, "path": "The lowest found. A lower one may exist.", "stages": [{"saddle_between": "the reactants' complex and an intermediate with both the old and the new bonds, by descents on the potential, whose saddle is like this one", "imaginary_mode_cm-1": "182i", "enthalpy_over_the_free_reactants_at_298_K_kJ_mol": {"ωB97M-V": -9.0, "PW6B95-D3(BJ)": -17.2, "PBE0-D3(BJ)": -17.8, "r²SCAN-D4": -17.5, "range": "8.8 kJ/mol, 57% of their mean size", "signs": "agree"}, "of_which_zero_point_kJ_mol": 7.5, "entropy_at_298_K_J_mol_K": -161.5, "parting": ["Ni–C 2.12 Å, order 0.41; summed over that group's 5 donor atoms, 1.29", "Al–H 1.60 Å, order 0.86"], "forming": ["Ni–H 2.56 Å, order 0.08", "Al–C 2.26 Å, order 0.39; summed over that group's 5 donor atoms, 0.47"], "charge_on_the_first_reactants_atoms_e": 0.27, "spin_on_them": 1.98, "structure_Å": "Ni 0.00 0.00 0.00; C 1.38 2.90 -1.66; H 0.83 2.11 -2.20; H 2.42 2.56 -1.53; H 1.40 3.80 -2.29; C 0.71 3.18 -0.31; H 1.25 4.00 0.20; H -0.31 3.54 -0.48; C 0.66 1.99 0.61; C -0.46 1.59 1.41; H -1.43 2.08 1.42; C -0.10 0.43 2.15; H -0.75 -0.12 2.83; C 1.25 0.10 1.81; H 1.81 -0.75 2.19; C 1.71 1.06 0.86; H 2.69 1.06 0.40; C -0.77 -3.39 1.73; H -0.20 -2.59 2.23; H -0.05 -4.12 1.33; H -1.37 -3.90 2.50; C -1.67 -2.82 0.64; H -2.43 -2.15 1.07; H -2.24 -3.64 0.16; C -0.94 -2.07 -0.44; C 0.45 -1.97 -0.63; H 1.22 -2.42 0.01; C 0.70 -1.18 -1.82; H 1.68 -0.92 -2.21; C -0.54 -0.88 -2.40; H -0.69 -0.31 -3.32; C -1.57 -1.39 -1.55; H -2.58 -1.64 -1.89; Al -2.73 0.51 -1.15; H -1.60 1.63 -1.14; H -3.41 0.16 0.26; H -3.65 0.50 -2.45"}, {"no_barrier": "On the potential the free products can fall together into an intermediate with both the old and the new bonds with no barrier. ωB97X-D3(BJ) single points at 20 places on that approach, from -49 to -171 kJ/mol over those molecules in their lowest spins, show none over 4 kJ/mol, though one between two of them wouldn't show, and that functional and basis tend to bind more than ωB97M-V does."}], "lowest_complexes_found": [{"what": "an intermediate with both the old and the new bonds", "enthalpy_over_the_free_reactants_at_298_K_kJ_mol": {"ωB97M-V": -65.6, "PW6B95-D3(BJ)": -69.1, "PBE0-D3(BJ)": -78.8, "r²SCAN-D4": -79.5, "range": "13.9 kJ/mol, 19% of their mean size", "signs": "agree"}, "entropy_at_298_K_J_mol_K": -148.7, "parting": ["Ni–C 2.20 Å, order 0.36; summed over that group's 5 donor atoms, 0.82", "Al–H 1.65 Å, order 0.59"], "forming": ["Ni–H 1.64 Å, order 0.41", "Al–C 2.12 Å, order 0.55; summed over that group's 5 donor atoms, 0.75"], "other_bonds_between_the_two": ["Ni–Al 2.94 Å, order 0.21"], "charge_on_the_first_reactants_atoms_e": 0.18, "spin_on_them": 1.92}, {"what": "the reactants' complex", "enthalpy_over_the_free_reactants_at_298_K_kJ_mol": {"ωB97M-V": -57.5, "PW6B95-D3(BJ)": -60.7, "PBE0-D3(BJ)": -61.3, "r²SCAN-D4": -61.3, "range": "3.8 kJ/mol, 6% of their mean size", "signs": "agree"}, "entropy_at_298_K_J_mol_K": -153.8, "parting": ["Ni–C 2.19 Å, order 0.37; summed over that group's 5 donor atoms, 1.67", "Al–H 1.59 Å, order 0.96"], "forming": ["Ni–H 4.69 Å, order 0.00", "Al–C 2.33 Å, order 0.28; summed over that group's 5 donor atoms, 0.38"], "charge_on_the_first_reactants_atoms_e": 0.28, "spin_on_them": 1.97}]}], "rates": {"°C": [100, 200, 300, 400], "log10_rate_constant_cm3_per_molecule_and_s": {"ωB97M-V": [-18.0, -15.5, -14.1, -13.8], "PW6B95-D3(BJ)": [-17.6, -15.2, -13.7, -13.2], "PBE0-D3(BJ)": [-17.0, -14.8, -13.4, -13.1], "r²SCAN-D4": [-18.6, -16.0, -14.3, -13.4], "range": [1.6, 1.2, 0.9, 0.7]}, "ωB97M-V_log10_chance_per_collision": [-8.6, -6.2, -4.9, -4.5], "ωB97M-V_limited_at_300_°C_by": "the products' parting, so this is only a ceiling, and the need to line up can make the real rate far lower", "ωB97M-V_tunnelling_factor_at_the_highest_saddle": [1.0, 1.0, 1.0, 1.0]}, "doubts": ["Some of these results are doubtful; see the notes after them."], "notes_on_the_results": {"doubts": ["Its highest saddle lies below the free reactants in electronic energy, where transition-state theory overstates the rate. No barrier was sought on the way into the complex before it."]}, "run_times": ["search over shapes, conformers and spins, with the learned potential OrbMol-v2 (33 atoms): 515 s on 16 vCPUs (AMD EPYC).", "ωB97X-D3(BJ) relaxations and vibrations, and single points in four functionals, in PySCF, 2 runs (18 to 33 atoms): 3,459 to 8,956 s each on 16 vCPUs (Intel Xeon).", "search over shapes, conformers and spins, with the learned potential OrbMol-v2, 3 runs (4 to 19 atoms): 13 to 197 s each on 4 vCPUs (AMD EPYC, Intel Xeon).", "ωB97X-D3(BJ) relaxations and vibrations, and single points in four functionals, in PySCF (4 atoms): 15 s on 4 vCPUs (AMD EPYC).", "ωB97X-D3(BJ) relaxations and vibrations, and single points in four functionals, in PySCF (19 atoms): 908 s on 8 vCPUs (AMD EPYC).", "search for a reaction's path, with the learned potential OrbMol-v2, 2 runs (37 atoms): 1,387 to 2,221 s each on 16 vCPUs (AMD EPYC, Intel Xeon).", "ωB97X-D3(BJ) saddle search and vibrations, and single points in four functionals, in PySCF (37 atoms): 10,465 s on 16 vCPUs (AMD EPYC).", "ωB97X-D3(BJ) single points along a path, in PySCF (37 atoms): 6,750 s on 16 vCPUs (AMD EPYC).", "ωB97X-D3(BJ) relaxation of a complex, its vibrations, and single points in four functionals, in PySCF, 2 runs (37 atoms): 12,315 to 17,787 s each on 16 vCPUs (AMD EPYC)."]}